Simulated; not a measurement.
{"material": "P4/mmm TiAl(101) on P4₂/mnm PbO₂(100)", "family": "metals on semiconductors and insulators", "design": {"substrate": "PbO2", "film": "TiAl", "fit": 1}, "method": "Our DFT code. r²SCAN+rVV10 with PAW at 480 eV and a dipole correction, on two stoichiometric slabs that meet at one interface, in vacuum. A metal's slab is about 12 Å thick, and another's about 18 to 22 Å, or less in the densest crystals. The learned potential PET-MAD, with D3, thins the strained film, relaxes each slab's far face, and searches the placings of a few stored endings. It moves a magnetic metal, and some other magnets, only as a whole, and those thin as a usual metal does. For up to three pairs of endings, DFT then relaxes up to 6 Å on each side of the interface, with the rest of the film rigid, and the same atoms of each slab alone. The values are those of the pair with the highest work of separation less the cost of its two cuts, which is the potential's less what the bare slabs gain in DFT. Band edges are the unstrained bulk crystals' in HSE06, plus spin–orbit shifts from r²SCAN in VASP where an element is as heavy as Cu (in a magnet, only with Se, Br, Te or I). They are lined up by the atoms' potentials in each slab's middle, and followed to the interface along any field there. Where a metal's carriers enter r²SCAN's own bands, they are read just behind the relaxed atoms. The crystals were relaxed once beforehand in VASP's r²SCAN+rVV10, and PET-MAD ranked their faces.", "check_against_measurements": {"summary": "The barriers were compared with published measurements on 249 pairs, whatever face was measured and with a pair's two barriers related by its measured gap, and were 0.45 eV off for electrons and 0.53 for holes (root mean square), with the largest misses on wide gaps. Their differences between two substrates under one metal beat predicting none, though for electrons only narrowly without the gaps of over 5 eV, but those between two metals on one substrate didn't: they were 0.44 eV off against 0.38, though 70% of those measured at 0.2 eV or more had the right sign. The works were compared with those of 62 pairs, mostly from liquid drops on ceramics or glass and then raised by 28% (the median by which the solid metals' calculated surface energies exceed their liquids' measured surface tensions), and were 0.76 J/m² too high on average, most of all on nitrides, SiC and diamond, and their differences were worse than predicting none (1.04 against 0.54 J/m²). The dipole is unchecked. Where two metals' barriers were calculated to differ by 0.65 eV or more, the measured difference was typically a third of that, so a ranking of metals is the calculation's, and may not hold in real contacts. The 25 electron barriers that were calculated at 0.6 eV or less, with 1.5 eV or more for holes, were 0.5 eV too low on average. About a fifth of the library was added after this comparison: most of its magnets, ordered alloys and semimetals, every crystal of over 24 atoms, and those with Pr, Nd or a noble gas. Eleven electron barriers with those metals, seven of them Cr's, were then 0.77 eV off, or 0.43 without Cr on BN, which was 2.2 eV too low. Three more were stopped unfinished.", "properties": {"electron barrier": {"bar": "missed, with an error in a change of substrate of 0.63 eV, against a bar of 0.40 and 1.31 for predicting no change", "least_change_taken_as_resolved": "0.65 eV"}, "hole barrier": {"bar": "missed, with an error in a change of substrate of 0.80 eV, against a bar of 0.40 and 1.71 for predicting no change", "least_change_taken_as_resolved": "0.8 eV"}}, "failed": {"a barrier's change between two metals on one substrate": "an error of 0.44 eV, against a bar of 0.40 and 0.38 for predicting no change", "work of separation": "an error in a change of 1.04 J/m², against a bar of 0.45 and 0.54 for predicting no change"}}, "known_limit": "Against measurements of liquid metals on crystals with a gap, this method's works of separation did worse than predicting no change. They are those of ideal, clean faces, and can be many times the measured ones, above all on diamond, SiC and nitrides.", "no_result": "PbO₂ has no gap in HSE06 with spin–orbit coupling.", "run_times": ["r²SCAN+rVV10 potentials and edges of a bulk crystal in our DFT code (6 atoms): 19 s on 16 vCPUs (Intel Xeon).", "HSE06 band edges of a bulk crystal in our DFT code (6 atoms): 9 s on 16 vCPUs (AMD EPYC).", "structure search with the learned potential PET-MAD and D3 (158 atoms): 419 s on 16 vCPUs (AMD EPYC)."]}